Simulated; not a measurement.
{"title": "Ordered monolayers of R–NH₂ (R = 1H,1H,2H,2H-perfluorodecyl) on bare β-Ga₂O₃(010), rebuilt into ridges", "method": "Plane-wave PAW DFT in VASP 6.6.1, at 0 K with no vibrations. rev-vdW-DF2 relaxed the structures, and r²SCAN+rVV10, optB88-vdW and BEEF-vdW are single points on those. The three vdW-DFs use VASP's recommended PAW datasets at 500 eV, and r²SCAN+rVV10 harder ones at 600 eV. The single points have real-space projectors, a dipole correction and on a metal a finer mesh of k-points than the relaxations. Smearing is Gaussian, of 0.15 eV on a metal and otherwise 0.03, and energies are extrapolated to none. At each density, rigid molecules with extended chains were packed from random starts, the learned potential PET-MAD-S with D3 relaxed and varied the best of those, and DFT relaxed the lowest few. The free molecule is the lowest of up to four conformers, with its chain extended. A second search on the potential began from the lowest arrangements of the heads and their protons that it had found with ethyl tails.", "known_errors": "This kind of calculation missed our marks against measured monolayers, each of which was compared at its measured density, or else at the one with the lowest energy per molecule. For 33 layers the change of work function was off by 0.5 to 0.6 eV (69 to 87%, by the functional), mostly too negative, which is about as poor as guessing one value. Only 8 of those were measured from a clean face, and there rev-vdW-DF2 was off by 0.4 eV (56%). The tilts of 22 were off by 23° (109%), mostly too large. The thicknesses of 13 were off by 18%, and the densities of 18 by 19%, both mostly too small. The energies are unchecked. A second, harder search of 55 random layers found a packing over 0.1 eV lower for 3 of them, by up to 0.3 eV (16%). It moved their changes of work function, which depend strongly on the packing, by about 0.14 eV (12%) on average, and by up to 1.6 eV. Finer k-points moved 16 layers' energies by at most 0.02 eV (0.3% on average). The layer is a perfect crystal with at most three molecules in its cell, on a perfect face. So small a cell can space the heads unevenly, which overstates a layer's crowding. A real layer has disordered chains, domains and pinholes, and may rebuild the face, as thiolates do on Cu, Ag and Au by binding adatoms. The search started from the stated form of the head, with acidic protons free to move, so another form may be lower. No barrier to forming the layer, or to its falling apart, was calculated. The energies leave out the entropy that a gas loses on binding, and any solvent, so they don't by themselves say which density forms. ", "face": {"name": "bare β-Ga₂O₃(010), rebuilt into ridges", "made": "The slab was cut from the bulk crystal, with 6 planes, of which the lowest 2 are held. Its back is bare and relaxed. A wide search with a learned potential then found this form, in which a quarter of the top plane's Ga, each with two O, have moved on top of the rest, in rows, so that no Ga on that side has only three O. In rev-vdW-DF2, in our DFT code and a larger cell, it's 0.9 eV per nm² lower than the relaxed cut. It keeps the lattice constants of r²SCAN+rVV10, and was relaxed again in each layer's own cell.", "caveat": "A layer may bind the face as it was cut so much more strongly as to undo this form, which the search didn't try."}, "molecule": {"formula": "C₁₀H₆F₁₇N", "smiles": "NCCC(F)(F)C(F)(F)C(F)(F)C(F)(F)C(F)(F)C(F)(F)C(F)(F)C(F)(F)F", "R": "1H,1H,2H,2H-perfluorodecyl"}, "equation": "R–NH₂ → RNH₂*", "notation": "* marks what is on the face, and a negative energy is downhill from the clean face and the gas. A tilt is from the face's normal, and the thickness runs from the clean face's highest atom to each molecule's highest, both other than H, and is averaged over the cell's molecules. The change of work function is that of the vacuum level over the face, against that under the slab. It leaves out band bending.", "layers": [{"molecules_per_nm²": 2.91, "area_per_molecule_Å²": 34.4, "molecules_in_the_cell": 2, "k_points": "2×3", "energy_of_the_equation_per_molecule_eV": {"rev-vdW-DF2": -2.1, "r²SCAN+rVV10": -2.42, "optB88-vdW": -2.61, "BEEF-vdW": -1.93}, "energy_per_area_in_rev-vdW-DF2_eV_per_nm²": -6.1, "change_of_work_function_eV": {"rev-vdW-DF2": -0.86, "r²SCAN+rVV10": -0.87, "optB88-vdW": -0.86, "BEEF-vdW": -0.84}, "tilt_of_each_tail_degrees": [38, 36], "thickness_Å": 10.9, "gauche_bonds_within_the_cell's_tails": 0, "each_molecule's_bonds_to_the_face_Å": ["N–Ga 2.12", "N–Ga 2.12"], "packings_relaxed_with_the_potential": 240, "DFT's_other_packings_above_it_eV_per_molecule": [0.05, 0.09]}, {"molecules_per_nm²": 1.46, "area_per_molecule_Å²": 68.7, "molecules_in_the_cell": 1, "k_points": "2×3", "energy_of_the_equation_per_molecule_eV": {"rev-vdW-DF2": -2.27, "r²SCAN+rVV10": -2.65, "optB88-vdW": -2.75, "BEEF-vdW": -2.01}, "energy_per_area_in_rev-vdW-DF2_eV_per_nm²": -3.3, "change_of_work_function_eV": {"rev-vdW-DF2": -1.36, "r²SCAN+rVV10": -1.37, "optB88-vdW": -1.36, "BEEF-vdW": -1.35}, "tilt_of_each_tail_degrees": [70], "thickness_Å": 6.1, "gauche_bonds_within_the_cell's_tails": 1, "each_molecule's_bonds_to_the_face_Å": ["N–Ga 2.04"], "packings_relaxed_with_the_potential": 240, "DFT's_other_packings_above_it_eV_per_molecule": [0.01, 0.03]}], "between_the_densities": {"molecules_per_nm²_with_the_lowest_energy_per_molecule": {"rev-vdW-DF2": 1.46, "r²SCAN+rVV10": 1.46, "optB88-vdW": 1.46, "BEEF-vdW": 1.46}, "one_density_is_within_0.05_eV_of_the_lowest_in_every_method": true, "energy_of_each_added_molecule_eV": {"from 1.46 to 2.91 per nm²": {"rev-vdW-DF2": -1.9, "r²SCAN+rVV10": -2.2, "optB88-vdW": -2.5, "BEEF-vdW": -1.8}}, "note": "An added molecule's energy is a small difference between two layers, which magnifies their errors several times."}, "structure_of_one_layer": {"molecules_per_nm²": 2.91, "cell_Å": [[2.884, 11.854, 0.0], [-5.797, 0.0, 0.0], [0.0, 0.0, 42.0]], "atoms_Å": ["Ga -2.88 7.38 1.37 held", "Ga -0.05 4.48 1.37 held", "Ga 1.46 10.06 1.40 held", "Ga -4.38 1.80 1.40 held", "O -1.26 7.88 1.00 held", "O -1.66 3.98 1.00 held", "O 1.37 8.22 1.04 held", "O -4.30 3.64 1.04 held", "O -4.34 0.07 1.01 held", "O 1.42 11.79 1.01 held", "Ga -1.46 0.98 2.49 held", "Ga -1.47 10.88 2.49 held", "Ga -2.79 4.06 2.47 held", "Ga -0.13 7.80 2.47 held", "O 0.07 2.01 2.72 held", "O -2.99 9.85 2.72 held", "O -2.98 2.07 2.68 held", "O 0.05 9.79 2.68 held", "O 0.10 5.85 2.57 held", "O -3.03 6.01 2.57 held", "Ga -2.93 6.95 4.21", "Ga 0.02 4.93 4.22", "Ga 1.52 9.96 4.23", "Ga -4.46 1.90 4.21", "O -1.29 7.79 4.12", "O -1.61 4.07 4.10", "O 1.29 7.97 4.16", "O -4.21 3.89 4.15", "O -1.44 11.82 4.15", "O -1.49 0.03 4.16", "Ga -1.46 1.02 5.75", "Ga -1.50 10.82 5.72", "Ga -2.75 4.07 5.65", "Ga -0.15 7.80 5.72", "O 0.12 1.96 5.72", "O -3.03 2.06 5.65", "O 0.08 9.80 5.68", "O 0.06 5.89 5.79", "O -2.94 5.97 5.76", "Ga -2.87 6.99 7.34", "Ga 0.01 4.89 7.37", "Ga 1.41 9.98 7.16", "Ga -4.37 1.89 7.10", "O -1.29 7.98 7.28", "O -1.53 3.83 7.18", "O -1.54 11.82 7.29", "Ga -2.75 3.78 8.69", "Ga -3.07 -0.05 8.64", "Ga -1.57 5.87 9.95", "Ga -0.01 7.95 8.90", "O -4.25 3.82 7.27", "O 0.01 5.94 8.86", "O -2.99 5.79 8.70", "O 1.35 8.03 7.30", "O -3.08 9.89 5.75", "O -1.56 0.05 7.34", "O -3.33 1.89 8.72", "O -1.89 4.09 10.32", "O 0.42 10.00 8.79", "O -1.40 7.70 10.24", "N 1.52 8.08 10.35", "C 1.42 7.21 11.56", "C 0.55 7.82 12.65", "C 1.28 8.89 13.44", "F 1.66 9.94 12.59", "F 2.45 8.40 13.98", "C 0.44 9.52 14.59", "F -0.52 10.30 14.01", "F -0.17 8.50 15.27", "C 1.26 10.37 15.62", "F 1.93 9.52 16.45", "F 2.18 11.13 14.95", "C 0.36 11.33 16.49", "F 0.08 12.44 15.75", "F -0.81 10.69 16.79", "C 1.05 11.76 17.82", "F 2.36 12.06 17.56", "F 1.00 10.72 18.70", "C 0.39 13.02 18.50", "F -0.97 12.92 18.38", "F 0.81 14.13 17.84", "C 0.74 13.16 20.01", "F 0.04 12.24 20.72", "F 2.08 12.93 20.18", "C 0.43 14.57 20.62", "F -0.85 14.93 20.34", "F 0.57 14.51 21.96", "F 1.27 15.51 20.14", "H 2.50 7.98 10.00", "H 1.45 9.06 10.63", "H 2.43 7.01 11.95", "H 1.00 6.24 11.25", "H -0.37 8.24 12.21", "H 0.24 7.04 13.36", "N -4.23 -0.34 10.38", "C -5.52 0.43 10.46", "C -5.34 1.82 11.08", "C -5.42 1.78 12.59", "F -4.62 0.77 13.10", "F -6.71 1.51 13.00", "C -4.95 3.11 13.25", "F -3.59 3.18 13.14", "F -5.49 4.16 12.54", "C -5.36 3.30 14.76", "F -6.68 3.65 14.80", "F -5.19 2.13 15.43", "C -4.52 4.42 15.48", "F -3.29 3.91 15.78", "F -4.35 5.46 14.60", "C -5.16 4.97 16.79", "F -5.54 3.90 17.56", "F -6.26 5.71 16.48", "C -4.18 5.87 17.63", "F -3.53 6.72 16.78", "F -3.25 5.07 18.23", "C -4.89 6.72 18.74", "F -5.59 7.72 18.15", "F -5.75 5.92 19.43", "C -3.91 7.37 19.77", "F -2.92 8.03 19.14", "F -4.60 8.24 20.54", "F -3.36 6.43 20.58", "H -4.42 -1.36 10.34", "H -3.70 -0.20 11.25", "H -6.25 -0.15 11.04", "H -5.90 0.52 9.43", "H -4.37 2.25 10.78", "H -6.13 2.51 10.73"]}, "run_times": ["rev-vdW-DF2 relaxation of a molecule in VASP, with the learned potential PET-MAD-S choosing the steps, 2 runs (34 atoms): 573 to 950 s each on 32 vCPUs (AMD EPYC, Intel Xeon).", "single points of a molecule in VASP, in rev-vdW-DF2, optB88-vdW, BEEF-vdW (34 atoms): 1,063 s on 32 vCPUs (AMD EPYC).", "single points of a molecule in VASP, in r²SCAN+rVV10 (34 atoms): 461 s on 32 vCPUs (AMD EPYC).", "search over packings with the learned potential PET-MAD-S and D3, 18 runs (80 to 128 atoms): 244 to 1,513 s each on 32 vCPUs (AMD EPYC, Intel Xeon).", "rev-vdW-DF2 relaxation in VASP, with the learned potential PET-MAD-S choosing the steps, 9 runs (60 to 128 atoms): 400 to 1,470 s each on 32 vCPUs (AMD EPYC, Intel Xeon).", "single points in VASP, in rev-vdW-DF2, optB88-vdW, BEEF-vdW, 3 runs (60 to 128 atoms): 980 to 1,633 s each on 32 vCPUs (Intel Xeon).", "single points in VASP, in r²SCAN+rVV10, 3 runs (60 to 128 atoms): 1,988 to 5,316 s each on 32 vCPUs (AMD EPYC, Intel Xeon).", "single points in VASP, in rev-vdW-DF2, with spin, 2 runs (94 to 128 atoms): 627 to 827 s each on 32 vCPUs (AMD EPYC).", "search over packings with the learned potential PET-MAD-S and D3, 18 runs (70 to 94 atoms): 239 to 518 s each on 16 vCPUs (AMD EPYC, Intel Xeon)."]}